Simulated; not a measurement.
{"formula": "AgTaSe3", "space_group": "Cmcm", "property": "orbital make-up of the electronic states", "method": {"name": "r²SCAN, with Löwdin's projections of the states", "program": "our DFT code", "known_error": "In our tests on 61 crystals, our DFT code and VASP agreed within 0.05 eV on a centre and 1 point on a share nine times in ten, but another choice of orbitals often changes a share by 10 to 60% of itself, and typically moves a centre by 0.1 eV, or by 0.3 for an early metal's d and 0.7 for a metal's p."}, "notes": ["Our DFT code projects the states on free atoms' orbitals, made orthogonal by Löwdin's method, and our own script averages over energy, so counts and shares are approximate.", "A shell's centre is the mean energy of the middle 80% of its filled states, over all its element's atoms, and its marks are the means around their 10% and 90% points. Its count includes its share of the bonds, so a formally empty shell has one too.", "Energies are from the Fermi level, and states are counted down to −12 eV, or −17 for Ta 5d and Se 4p. A shell may have gaps between its marks, so its centre is a mean and needn't be a level. Weight in a distant band can pull a mark far out, and the centre too.", "Densities of states are of both spins, and are converged to about 5%, except beside narrow peaks and in dips. Those at the Fermi level are averaged over about 0.1 eV, so beside a steep edge they take in its tail.", "The rest of the states lies in shells that aren't named, such as most elements' outer s, or in no orbital, as between the atoms. Most metals' empty p shells aren't projected on, so their neighbours' counts and shares take in part of that weight.", "These states are calculated without spin–orbit coupling, which would split Se 4p and Ta 5d.", "The remaining notes are on the crystal's structure and ground state.", "r²SCAN puts Cu's and Ag's filled d levels too high, so such a compound's gap is typically 0.6 to 1.1 eV too narrow, and can close."], "values": {"filled_shells": {"Ag 4d": {"electrons_per_atom": 9.8, "centre_eV": -3.98, "lower_mark_eV": -5.1, "upper_mark_eV": -2.7}, "Ta 5d": {"electrons_per_atom": 3.7, "centre_eV": null, "lower_mark_eV": null, "upper_mark_eV": -1.2}, "Se 4p": {"electrons_per_atom": 4.5, "centre_eV": -3.62, "lower_mark_eV": -6.1, "upper_mark_eV": -1.2}}, "states_at_the_fermi_level_per_eV_per_atom": 0.03, "mean_states_per_eV_per_atom_in_ranges_from_the_fermi_level": {"−1.5 to 0 eV": 0.41, "−0.3 to 0 eV": 0.043, "0 to 0.3 eV": 0.033, "0 to 1.5 eV": 0.24}, "shares_at_the_fermi_level_percent": {"Se 4p": 43, "Ta 5d": 39, "Ag 4d": 7, "the rest": 11}, "states_at_the_fermi_level_per_eV_per_atom_of_its_element": {"Ag 4d": 0.01, "Ta 5d": 0.058, "Se 4p": 0.021}}, "structure": {"cell": {"a": 3.541, "b": 14.707, "c": 8.212}, "sites": [["Ag", "4a", 0, 0, 0], ["Ta", "4c", 0, 0.2624, 0.25], ["Se", "4c", 0, 0.898, 0.25], ["Se", "8f", 0, 0.3288, 0.5696]], "relaxed_in": "r²SCAN", "starting_structure": "a guess, made by putting other elements into another crystal's structure, and relaxing or resizing it with learned potentials"}, "ground_state": {"method": "r²SCAN", "program": "our DFT code", "energy_above_hull_meV_per_atom": 40, "magnetic_order": "none"}, "notes_on_the_results": {"notes": ["Part of Ta 5d lies far down, among the s bands, which pull its lower mark down to −9.7 eV, and can pull its centre too, which comes out at −3.50 eV, so neither is given as a value.", "Within 1.5 eV of the Fermi level the density of states, per eV and atom and averaged over about 0.1 eV, is highest (0.77) at −1.45 eV. Within 1.5 eV of the Fermi level it is lowest (0.024) at +0.05 eV."]}, "run_times": {"this_property": ["Our DFT code, r²SCAN single point with density of states (10 atoms, 500 k-points, 2,888-point k-mesh for the density of states): 54 s on 16 vCPUs (AMD EPYC)."]}}